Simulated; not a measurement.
{"formula": "Bi(CO3)F", "space_group": "P-62m", "property": "dielectric response", "method": {"name": "r²SCAN perturbation theory, at 0 K", "program": "dft", "known_error": "In our tests of r²SCAN on salts of Pb or Bi, without spin–orbit coupling, no electronic permittivity under 10 was compared with a measurement."}, "notes": ["The indices and the reflectance, at normal incidence, hold well below the gap and above the vibrations, and the polarisability is by Clausius and Mossotti's relation. A single permittivity is a mean over directions, and the single index and the reflectance follow from the mean electronic permittivity. The principal indices are listed lowest first, and the birefringence is their spread.", "Tensors have x along a and y in the plane of a and b, and a Born tensor is that of the atom at its site's listed position, with a row for each direction of the field. An element's sites are numbered in the structure's order.", "The listed frequencies are harmonic, at Γ and transverse, with each degenerate set given once, and a negative one is imaginary. Stability away from Γ wasn't calculated.", "The remaining notes are on the crystal's structure and ground state.", "With spin–orbit coupling a gap in r²SCAN is usually too narrow, so it needn't be nearer the real one than the gap without."], "structure": {"cell": {"a": 7.118, "c": 4.836}, "sites": [["Bi", "3f", 0.3235, 0, 0], ["C", "3g", 0.6077, 0, 0.5], ["O", "3g", 0.4258, 0, 0.5], ["O", "6i", 0.6931, 0, 0.2677], ["F", "1a", 0, 0, 0], ["F", "2c", "1/3", "2/3", 0]], "relaxed_in": "r²SCAN", "starting_structure": "a guess, made by putting other elements into another crystal's structure, and relaxing or resizing it with learned potentials"}, "values": {"static_permittivity": null, "electronic_permittivity": 4.17, "ionic_permittivity": null, "refractive_index": 2.04, "principal_refractive_indices": [1.96, 1.96, 2.195], "birefringence": 0.235, "reflectance_below_the_gap": 0.117, "electronic_polarisability_Å3_per_formula_unit": 8.67, "static_permittivity_tensor": null, "electronic_permittivity_tensor": [[3.84, 0, 0], [0, 3.84, 0], [0, 0, 4.82]], "born_charges_e": [{"site": "Bi", "mean": 5.33, "tensor": [[4.98, 0, 0], [0, 5.5, 0], [0, 0, 5.5]]}, {"site": "C", "mean": 2.49, "tensor": [[3.24, 0, 0], [0, 0.03, 0], [0, 0, 4.19]]}, {"site": "O1", "mean": -1.91, "tensor": [[-2.36, 0, 0], [0, -0.47, 0], [0, 0, -2.9]]}, {"site": "O2", "mean": -2.08, "tensor": [[-1.73, 0, 0.9], [0, -1.43, 0], [1.14, 0, -3.07]]}, {"site": "F1", "mean": -1.8, "tensor": [[-2.44, 0, 0], [0, -2.44, 0], [0, 0, -0.53]]}, {"site": "F2", "mean": -1.72, "tensor": [[-2.23, -0.02, 0], [0.02, -2.23, 0], [0, 0, -0.71]]}], "infrared_active_frequencies_cm-1": [-128, -29, 87, 106, 159, 182, 202, 236, 263, 333, 412, 656, 724, 851, 1109, 1429, 1441], "permittivity_that_each_adds": null, "other_optical_frequencies_cm-1": [-46, 43, 100, 105, 124, 124, 168, 177, 213, 256, 297, 670, 714, 859, 1108, 1384, 1438], "highest_polar_longitudinal_frequency_cm-1": 1565}, "ground_state": {"method": "r²SCAN", "program": "dft", "energy_above_hull_meV_per_atom": 13, "magnetic_order": "none"}, "notes_on_the_results": {"notes": ["The static permittivity is too unsure to count as a result. A vibration at Γ is imaginary, at 128i cm⁻¹, so in r²SCAN the crystal would distort, unless zero-point motion or heat holds it. The ions' response holds only at a minimum. Moving the atoms along the vibration at 128i cm⁻¹ would lower the space group to P31m. From the electrons and the real vibrations alone, the static permittivity would be 5.17 in the plane of a and b and 53.7 along c, with a mean of 21.3. That leaves out a polar vibration that came out imaginary or at zero, so a real crystal's value may be far higher for a field along that vibration's dipole.", "The lowest optical vibration's kinetic energy is 77% O and 18% F, and the highest one's 71% C and 28% O.", "By site, the lowest vibration's kinetic energy is 42% O2, 35% O1 and 12% F1.", "The remaining notes are on the crystal's structure and ground state.", "Without spin–orbit coupling, a wide gap in r²SCAN of an oxide of Bi is typically within about 10% of the measured edge of absorption."]}, "run_times": {"this_property": ["r²SCAN DFPT Γ-point phonons, permittivity and Born charges with their ground state (18 atoms, 80 k-points, further k-points of its own for the field's response): 31 s on 16 vCPUs (AMD EPYC)."]}}